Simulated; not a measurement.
{"formula": "HfVN", "space_group": "P4/nmm", "property": "plasma frequency and Fermi velocity", "method": {"name": "r²SCAN", "program": "The DFT code and BoltzTraP2 26.3.1", "known_error": "In our tests on 28 metals, its plasma frequencies missed the measured ones by 13% in the median and were mostly too high, most of all in the magnets Fe and FeSn, at 1.7 and 2.6 times the measured."}, "notes": ["BoltzTraP2 interpolated the bands from 252 irreducible k-points. The sums over the Fermi surface are at 300 K, without spin–orbit coupling. The plasma frequency is Drude's, unscreened. All electrons are taken to have one mean free path λ, which isn't calculated. Correlations that make electrons heavier are left out."], "values": {"plasma_frequency_eV": 4.73, "rms_fermi_velocity_1e5_m_per_s": 5.83, "resistivity_times_mean_free_path_1e-16_ohm_m2": 13.4, "lowest_plasma_frequency_eV": 4.61, "highest_plasma_frequency_eV": 4.95, "resistivity_times_mean_free_path_along_best_axis_1e-16_ohm_m2": 12.5, "resistivity_times_mean_free_path_along_worst_axis_1e-16_ohm_m2": 13.9}, "structure": {"origin_choice": 2, "cell": {"a": 3.189, "c": 7.308}, "sites": [["Hf", "2c", 0.25, 0.25, 0.163], ["V", "2c", 0.25, 0.25, 0.5716], ["N", "2c", 0.25, 0.25, 0.8553]], "relaxed_in": "r²SCAN", "starting_structure": "a guess, made by putting other elements into another crystal's structure, and relaxing or resizing it with learned potentials"}, "ground_state": {"method": "r²SCAN", "program": "dft", "energy_above_hull_meV_per_atom": 0, "magnetic_order": "none"}, "notes_on_the_results": {"notes": ["The plasma frequency is 4.61 eV in the ab plane and 4.95 along c, with a root mean square of 4.73. On their own k-mesh, these sums have 0.31 states per eV and atom at the Fermi level.", "The resistivity times λ is 13.9 × 10⁻¹⁶ Ω m² in the ab plane and 12.5 along c, with a harmonic mean of 13.4."]}, "run_times": {"this_property": ["r²SCAN single point with band energies, 3 runs (6 atoms, 576 k-points): from 10 s (bands at 105 k-points) to 20 s (bands at 320 k-points) on 4 vCPUs (AMD EPYC), summing to 44 s.", "BoltzTraP2, band interpolation and Boltzmann transport, 2 runs (6 atoms, 4 bands): 6 s (105 irreducible k-points) and 8 s (252 irreducible k-points) on 4 vCPUs (AMD EPYC).", "Together these used 3.9 vCPU-minutes."]}}